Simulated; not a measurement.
{"material": "Fm-3m NiSi₂(110) on C2/m Al₂O₃(100)", "family": "metals on semiconductors and insulators", "design": {"substrate": "Al2O3 C2/m", "film": "NiSi2", "fit": 1}, "method": "One abrupt interface between two stoichiometric slabs in vacuum, at 0 K, with the film strained to the substrate. Indices are on the axes of each space group's standard setting. Each crystal was relaxed beforehand in r²SCAN+rVV10 in VASP. The learned potential PET-MAD ranked its faces and endings, and with D3 chose the arrangement, and but for magnetic metals and some other magnets set the film's thinning and inner displacements and each slab's far face, which DFT holds as they are. r²SCAN+rVV10 in our DFT code (PAW, 480 eV, dipole correction) relaxed up to 6 Å on each side of the interface, and the same atoms of each slab alone, for up to three pairs of endings. The values are those of the pair with the highest work of separation less the cost of its two cuts, which is the potential's less what the bare slabs gain in DFT. Band edges are those of the unstrained bulk crystals in HSE06, plus any spin–orbit shift from r²SCAN in VASP, lined up by the atoms' potentials in each slab's middle, and followed to the interface along any field there.", "check_against_measurements": {"summary": "The barriers were compared with published measurements on 249 pairs, whatever face was measured and with a pair's two barriers related by its measured gap, and were 0.45 eV off for electrons and 0.53 for holes (root mean square), with the largest misses on wide gaps. Their differences between two substrates under one metal beat predicting none, though for electrons only narrowly without the gaps of over 5 eV, but those between two metals on one substrate didn't: they were 0.44 eV off against 0.38, though 70% of those measured at 0.2 eV or more had the right sign. The works were compared with those of 62 pairs, mostly from liquid drops on ceramics or glass and then raised by 28% (the median by which the solid metals' calculated surface energies exceed their liquids' measured surface tensions), and were 0.76 J/m² too high on average, most of all on nitrides, SiC and diamond, and their differences were worse than predicting none (1.04 against 0.54 J/m²). The dipole is unchecked. Where two metals' barriers were calculated to differ by 0.65 eV or more, the measured difference was typically a third of that, so a ranking of metals is the calculation's, and may not hold in real contacts. The 25 electron barriers that were calculated at 0.6 eV or less, with 1.5 eV or more for holes, were 0.5 eV too low on average. About a fifth of the library was added after this comparison: most of its magnets, ordered alloys and semimetals, every crystal of over 24 atoms, and those with Pr, Nd or a noble gas. Eleven electron barriers with those metals, seven of them Cr's, were then 0.77 eV off, or 0.43 without Cr on BN, which was 2.2 eV too low. Three more were stopped unfinished.", "properties": {"electron barrier": {"bar": "missed, with an error in a change of substrate of 0.63 eV, against a bar of 0.40 and 1.31 for predicting no change", "least_change_taken_as_resolved": "0.65 eV"}, "hole barrier": {"bar": "missed, with an error in a change of substrate of 0.80 eV, against a bar of 0.40 and 1.71 for predicting no change", "least_change_taken_as_resolved": "0.8 eV"}}, "failed": {"a barrier's change between two metals on one substrate": "an error of 0.44 eV, against a bar of 0.40 and 0.38 for predicting no change", "work of separation": "an error in a change of 1.04 J/m², against a bar of 0.45 and 0.54 for predicting no change"}}, "known_limit": "Against measurements of liquid metals on crystals with a gap, this method's works of separation did worse than predicting no change. They are those of ideal, clean faces, and can be many times the measured ones, above all on diamond, SiC and nitrides. Our DFT code often warns that a k-mesh, which is shifted off Γ, lacks the crystal's symmetry. For 107 bulk crystals with that warning, the HSE06 gaps were within 0.1 eV of VASP's. Its effect on the slabs is untested.", "warnings": ["Nothing tests how far the two crystals would react in time, or whether this interface could be grown. Other faces, endings or oxygen contents can give very different values."], "substrate": {"formula": "Al2O3", "space_group": "C2/m", "lattice_lengths_A": [11.754, 2.903, 5.61], "face": "(100)", "cells_in_the_ending": 1, "outer_planes_before_relaxing": "AlO₂, Al at 0.9 Å, O₂ at 2.0 Å", "on_the_relaxed_bare_face": "each element's outermost atom lies at a depth of 0.0 Å for O and 0.3 Å for Al", "hse06_gap_eV": 6.64, "r2scan_rvv10_gap_without_spin_orbit_coupling_eV": 5.57, "spin_orbit_coupling_included": false, "bare_ionisation_energy_eV": 7.94, "bare_electron_affinity_eV": 1.3}, "film": {"formula": "NiSi2", "space_group": "Fm-3m", "lattice_lengths_A": [5.375, 5.375, 5.375], "face": "(110)", "cells_in_the_ending": 1, "outer_planes_before_relaxing": "NiSi₂, NiSi₂ at 1.9 Å", "on_the_relaxed_bare_face": "each element's outermost atom lies at a depth of 0.0 Å for Si and 0.1 Å for Ni", "note": "The lattice lengths are the unstrained crystal's, and the bare levels the strained film's.", "bare_work_function_eV": 4.88}, "fit": "3 cells of NiSi₂(110) on 4 of Al₂O₃(100), with [001] along [001], in 65.1 Å² and 223 atoms; the film is strained by +4.4% and +1.8% in the plane and −1.9% along its normal", "values": {"electron_barrier_eV": 3.43, "hole_barrier_eV": 3.21, "work_of_separation_J_per_m2": 0.38, "shortest_distance_across_A": 3.1, "interface_dipole_eV": 0.16}, "standard_errors": {}, "definitions": {"electron_barrier_eV": "The substrate's conduction edge less the Fermi level.", "hole_barrier_eV": "The Fermi level less the substrate's valence edge.", "work_of_separation_J_per_m2": "The energy to part the interface into two relaxed slabs, with the film still strained.", "shortest_distance_across_A": "The shortest distance between an atom of the substrate and one of the film.", "interface_dipole_eV": "How far joining raises the film's levels against the substrate's, from where a common vacuum level puts them."}, "search": ["the learned potential PET-MAD, with D3's dispersion, relaxed 32 placings, and has a work of separation of 0.35 J/m² for this one", "Al₂O₃ ends, before relaxing and in one cell of its face, in AlO₂, Al at 0.9 Å, O₂ at 2.0 Å", "NiSi₂ ends, before relaxing and in one cell of its face, in NiSi₂, NiSi₂ at 1.9 Å"], "other_endings": [], "bonding": "shortest distance across 3.10 Å (Ni–O, the film's atom first); contacts within 1.17 times their covalent radii and 0.7 Å of both atoms' shortest: none", "structure": {"cell_A": [[0.0, 5.61, 0.0], [-11.611, 0.0, 0.0], [0.0, 0.0, 50.4]], "symbols": "O O Al Al O O Al Al O O O O Al Al O O Al Al O O O O Al Al O O Al Al O O O O Al Al O O Al Al O O O O Al Al O O Al Al O O O O Al Al O O Al Al O O O O Al Al O O Al Al O O O O Al Al O O Al Al O O O O Al Al O O Al Al O O O O Al Al O O Al Al O O O O Al Al O O Al Al O O O O Al Al O O Al Al O O O O Al Al O O Al Al O O O O Al Al O O Al Al O O O O Al Al O O Al Al O O O O Al Al O O Al Al O O Ni Si Si Ni Si Si Ni Si Si Ni Si Si Ni Si Si Ni Si Si Ni Si Si Ni Si Si Ni Si Si Ni Si Si Ni Si Si Ni Si Si Ni Si Si Ni Si Si Ni Si Si Ni Si Si Ni Si Si Ni Si Si Ni Si Si Ni Si Si Ni Si Si", "substrate_atoms": 160, "positions_from_the_learned_potential_A": [[-7.26, 1.14, 7.58], [-7.26, 4.31, 7.6], [-8.71, 5.53, 7.84], [-7.26, 2.72, 8.42], [-8.71, 2.7, 9.43], [-8.71, 5.56, 9.65], [-7.26, 5.52, 10.62], [-8.71, 2.8, 11.31], [-7.26, 3.97, 11.41], [-7.26, 1.45, 11.51], [-8.71, 2.64, 13.26], [-5.81, 0.11, 13.39], [-7.26, 1.28, 13.43], [-8.71, 4.16, 14.2], [-7.26, 4.11, 15.18], [-7.26, 1.41, 15.29], [-8.71, 1.36, 16.27], [-7.26, 4.23, 17.04], [-8.71, 5.41, 17.08], [-5.81, 2.88, 17.21], [-7.26, 4.06, 18.96], [-7.26, 1.53, 19.09], [-8.71, 2.71, 19.13], [-7.26, 5.59, 19.9], [-8.71, 5.54, 20.88], [-8.71, 2.83, 20.99], [-7.26, 2.78, 21.97], [-8.71, 0.05, 22.74], [-7.26, 1.23, 22.78], [-7.26, 4.31, 22.91], [-8.7, 5.48, 24.66], [-5.8, 2.97, 24.78], [-7.25, 4.14, 24.84], [-8.7, 1.42, 25.55], [-7.25, 1.38, 26.52], [-7.25, 4.24, 26.74], [-5.81, 4.22, 27.75], [-7.26, 1.41, 28.34], [-5.81, 2.63, 28.56], [-5.81, 0.18, 28.61], [-4.35, 1.14, 7.58], [-4.35, 4.31, 7.6], [-5.81, 5.53, 7.84], [-4.35, 2.72, 8.42], [-5.81, 2.7, 9.43], [-5.8, 5.56, 9.65], [-4.35, 5.52, 10.62], [-5.8, 2.8, 11.31], [-4.35, 3.97, 11.41], [-4.35, 1.45, 11.51], [-5.81, 2.64, 13.26], [-2.9, 0.11, 13.39], [-4.35, 1.28, 13.43], [-5.81, 4.16, 14.2], [-4.35, 4.11, 15.18], [-4.35, 1.41, 15.29], [-5.81, 1.36, 16.27], [-4.35, 4.23, 17.04], [-5.81, 5.41, 17.08], [-2.9, 2.88, 17.21], [-4.35, 4.06, 18.96], [-4.35, 1.53, 19.09], [-5.81, 2.71, 19.13], [-4.35, 5.59, 19.9], [-5.81, 5.54, 20.88], [-5.81, 2.83, 20.99], [-4.35, 2.78, 21.97], [-5.81, 0.05, 22.74], [-4.35, 1.23, 22.78], [-4.35, 4.31, 22.91], [-5.8, 5.49, 24.66], [-2.91, 2.97, 24.78], [-4.35, 4.14, 24.85], [-5.8, 1.42, 25.56], [-4.35, 1.37, 26.54], [-4.35, 4.24, 26.74], [-2.9, 4.22, 27.74], [-4.35, 1.41, 28.37], [-2.89, 2.63, 28.56], [-2.89, 0.18, 28.61], [-1.45, 1.14, 7.58], [-1.45, 4.31, 7.6], [-2.9, 5.53, 7.84], [-1.45, 2.72, 8.42], [-2.9, 2.7, 9.43], [-2.9, 5.56, 9.65], [-1.45, 5.52, 10.62], [-2.9, 2.8, 11.31], [-1.45, 3.97, 11.41], [-1.45, 1.45, 11.51], [-2.9, 2.64, 13.26], [-0.0, 0.11, 13.39], [-1.45, 1.28, 13.43], [-2.9, 4.16, 14.2], [-1.45, 4.11, 15.18], [-1.45, 1.41, 15.29], [-2.9, 1.36, 16.27], [-1.45, 4.23, 17.04], [-2.9, 5.41, 17.08], [-0.0, 2.88, 17.21], [-1.45, 4.06, 18.96], [-1.45, 1.53, 19.09], [-2.9, 2.71, 19.13], [-1.45, 5.59, 19.9], [-2.9, 5.54, 20.88], [-2.9, 2.83, 20.99], [-1.45, 2.78, 21.97], [-2.9, 0.05, 22.74], [-1.45, 1.23, 22.78], [-1.45, 4.31, 22.91], [-2.91, 5.49, 24.66], [-0.0, 2.98, 24.77], [-1.45, 4.14, 24.84], [-2.9, 1.42, 25.56], [-1.45, 1.38, 26.52], [-1.46, 4.24, 26.73], [-11.61, 4.22, 27.72], [-1.45, 1.41, 28.34], [-11.6, 2.63, 28.54], [-11.6, 0.18, 28.57], [-10.16, 1.14, 7.58], [-10.16, 4.31, 7.6], [-11.61, 5.53, 7.84], [-10.16, 2.72, 8.42], [-11.61, 2.7, 9.43], [-11.61, 5.56, 9.65], [-10.16, 5.52, 10.62], [-11.61, 2.8, 11.31], [-10.16, 3.97, 11.41], [-10.16, 1.45, 11.51], [-11.61, 2.64, 13.26], [-8.71, 0.11, 13.39], [-10.16, 1.28, 13.43], [0.0, 4.16, 14.2], [-10.16, 4.11, 15.18], [-10.16, 1.41, 15.29], [0.0, 1.36, 16.27], [-10.16, 4.23, 17.04], [0.0, 5.41, 17.08], [-8.71, 2.88, 17.21], [-10.16, 4.06, 18.96], [-10.16, 1.53, 19.09], [0.0, 2.71, 19.13], [-10.16, 5.59, 19.9], [0.0, 5.54, 20.88], [0.0, 2.83, 20.99], [-10.16, 2.78, 21.97], [0.0, 0.05, 22.74], [-10.16, 1.23, 22.78], [-10.16, 4.31, 22.91], [-0.0, 5.48, 24.66], [-8.7, 2.97, 24.77], [-10.16, 4.14, 24.84], [-11.61, 1.42, 25.54], [-10.16, 1.38, 26.51], [-10.16, 4.24, 26.72], [-8.71, 4.22, 27.73], [-10.16, 1.4, 28.32], [-8.72, 2.63, 28.54], [-8.71, 0.18, 28.57], [-6.26, 0.08, 42.69], [-8.19, 1.55, 42.82], [-8.19, 4.22, 42.82], [-8.2, 2.88, 40.82], [-6.26, 4.24, 40.97], [-6.26, 1.53, 40.97], [-6.26, 0.08, 39.08], [-8.2, 1.43, 39.07], [-8.2, 4.34, 39.07], [-8.2, 2.88, 37.24], [-6.26, 4.26, 37.24], [-6.26, 1.51, 37.24], [-6.26, 0.08, 35.38], [-8.2, 1.43, 35.4], [-8.2, 4.34, 35.4], [-8.19, 2.89, 33.65], [-6.26, 4.25, 33.48], [-6.26, 1.52, 33.49], [-6.26, 0.09, 31.75], [-8.2, 1.55, 31.68], [-8.2, 4.24, 31.67], [-10.13, 0.08, 42.69], [-0.45, 1.55, 42.82], [-0.45, 4.22, 42.82], [-0.46, 2.88, 40.82], [-10.13, 4.24, 40.97], [-10.13, 1.53, 40.97], [-10.13, 0.08, 39.08], [-0.46, 1.43, 39.07], [-0.46, 4.34, 39.07], [-0.46, 2.88, 37.24], [-10.13, 4.26, 37.24], [-10.13, 1.51, 37.24], [-10.13, 0.08, 35.39], [-0.46, 1.43, 35.4], [-0.46, 4.34, 35.4], [-0.46, 2.89, 33.64], [-10.13, 4.24, 33.5], [-10.13, 1.53, 33.5], [-10.13, 0.08, 31.79], [-0.46, 1.54, 31.68], [-0.45, 4.24, 31.67], [-2.39, 0.08, 42.69], [-4.32, 1.55, 42.82], [-4.32, 4.22, 42.82], [-4.33, 2.88, 40.82], [-2.39, 4.24, 40.97], [-2.39, 1.53, 40.97], [-2.39, 0.08, 39.08], [-4.33, 1.43, 39.07], [-4.33, 4.34, 39.07], [-4.33, 2.88, 37.24], [-2.39, 4.26, 37.24], [-2.39, 1.51, 37.24], [-2.4, 0.08, 35.38], [-4.33, 1.43, 35.39], [-4.33, 4.34, 35.4], [-4.33, 2.89, 33.64], [-2.39, 4.25, 33.49], [-2.39, 1.52, 33.49], [-2.4, 0.09, 31.76], [-4.33, 1.57, 31.67], [-4.33, 4.22, 31.65]], "relaxed_positions_A": [[-7.26, 1.14, 7.58], [-7.26, 4.31, 7.6], [-8.71, 5.53, 7.84], [-7.26, 2.72, 8.42], [-8.71, 2.7, 9.43], [-8.71, 5.56, 9.65], [-7.26, 5.52, 10.62], [-8.71, 2.8, 11.31], [-7.26, 3.97, 11.41], [-7.26, 1.45, 11.51], [-8.71, 2.64, 13.26], [-5.81, 0.11, 13.39], [-7.26, 1.28, 13.43], [-8.71, 4.16, 14.2], [-7.26, 4.11, 15.18], [-7.26, 1.41, 15.29], [-8.71, 1.36, 16.27], [-7.26, 4.23, 17.04], [-8.71, 5.41, 17.08], [-5.81, 2.88, 17.21], [-7.26, 4.06, 18.96], [-7.26, 1.53, 19.09], [-8.71, 2.71, 19.13], [-7.26, 5.59, 19.9], [-8.71, 5.54, 20.88], [-8.71, 2.83, 20.99], [-7.26, 2.78, 21.97], [-8.71, 0.05, 22.74], [-7.26, 1.23, 22.78], [-7.26, 4.31, 22.91], [-8.7, 5.49, 24.66], [-5.8, 2.97, 24.79], [-7.25, 4.14, 24.85], [-8.7, 1.42, 25.56], [-7.26, 1.38, 26.53], [-7.25, 4.25, 26.74], [-5.81, 4.23, 27.76], [-7.26, 1.42, 28.36], [-5.82, 2.64, 28.57], [-5.82, 0.18, 28.63], [-4.35, 1.14, 7.58], [-4.35, 4.31, 7.6], [-5.81, 5.53, 7.84], [-4.35, 2.72, 8.42], [-5.81, 2.7, 9.43], [-5.8, 5.56, 9.65], [-4.35, 5.52, 10.62], [-5.8, 2.8, 11.31], [-4.35, 3.97, 11.41], [-4.35, 1.45, 11.51], [-5.81, 2.64, 13.26], [-2.9, 0.11, 13.39], [-4.35, 1.28, 13.43], [-5.81, 4.16, 14.2], [-4.35, 4.11, 15.18], [-4.35, 1.41, 15.29], [-5.81, 1.36, 16.27], [-4.35, 4.23, 17.04], [-5.81, 5.41, 17.08], [-2.9, 2.88, 17.21], [-4.35, 4.06, 18.96], [-4.35, 1.53, 19.09], [-5.81, 2.71, 19.13], [-4.35, 5.59, 19.9], [-5.81, 5.54, 20.88], [-5.81, 2.83, 20.99], [-4.35, 2.78, 21.97], [-5.81, 0.05, 22.74], [-4.35, 1.23, 22.78], [-4.35, 4.31, 22.91], [-5.8, 5.49, 24.67], [-2.91, 2.97, 24.79], [-4.35, 4.15, 24.86], [-5.8, 1.42, 25.58], [-4.35, 1.38, 26.56], [-4.35, 4.25, 26.75], [-2.9, 4.23, 27.76], [-4.35, 1.42, 28.39], [-2.89, 2.64, 28.56], [-2.89, 0.18, 28.63], [-1.45, 1.14, 7.58], [-1.45, 4.31, 7.6], [-2.9, 5.53, 7.84], [-1.45, 2.72, 8.42], [-2.9, 2.7, 9.43], [-2.9, 5.56, 9.65], [-1.45, 5.52, 10.62], [-2.9, 2.8, 11.31], [-1.45, 3.97, 11.41], [-1.45, 1.45, 11.51], [-2.9, 2.64, 13.26], [0.0, 0.11, 13.39], [-1.45, 1.28, 13.43], [-2.9, 4.16, 14.2], [-1.45, 4.11, 15.18], [-1.45, 1.41, 15.29], [-2.9, 1.36, 16.27], [-1.45, 4.23, 17.04], [-2.9, 5.41, 17.08], [0.0, 2.88, 17.21], [-1.45, 4.06, 18.96], [-1.45, 1.53, 19.09], [-2.9, 2.71, 19.13], [-1.45, 5.59, 19.9], [-2.9, 5.54, 20.88], [-2.9, 2.83, 20.99], [-1.45, 2.78, 21.97], [-2.9, 0.05, 22.74], [-1.45, 1.23, 22.78], [-1.45, 4.31, 22.91], [-2.91, 5.49, 24.67], [-0.0, 2.98, 24.78], [-1.45, 4.14, 24.85], [-2.91, 1.42, 25.57], [-1.45, 1.38, 26.53], [-1.46, 4.25, 26.74], [-11.61, 4.23, 27.73], [-1.44, 1.42, 28.36], [-11.6, 2.64, 28.53], [-11.6, 0.19, 28.58], [-10.16, 1.14, 7.58], [-10.16, 4.31, 7.6], [-11.61, 5.53, 7.84], [-10.16, 2.72, 8.42], [-11.61, 2.7, 9.43], [-11.61, 5.56, 9.65], [-10.16, 5.52, 10.62], [-11.61, 2.8, 11.31], [-10.16, 3.97, 11.41], [-10.16, 1.45, 11.51], [-11.61, 2.64, 13.26], [-8.71, 0.11, 13.39], [-10.16, 1.28, 13.43], [0.0, 4.16, 14.2], [-10.16, 4.11, 15.18], [-10.16, 1.41, 15.29], [0.0, 1.36, 16.27], [-10.16, 4.23, 17.04], [0.0, 5.41, 17.08], [-8.71, 2.88, 17.21], [-10.16, 4.06, 18.96], [-10.16, 1.53, 19.09], [0.0, 2.71, 19.13], [-10.16, 5.59, 19.9], [0.0, 5.54, 20.88], [0.0, 2.83, 20.99], [-10.16, 2.78, 21.97], [0.0, 0.05, 22.74], [-10.16, 1.23, 22.78], [-10.16, 4.31, 22.91], [-0.0, 5.49, 24.66], [-8.7, 2.98, 24.78], [-10.16, 4.14, 24.85], [-11.62, 1.42, 25.55], [-10.16, 1.38, 26.51], [-10.16, 4.25, 26.72], [-8.71, 4.23, 27.73], [-10.16, 1.41, 28.32], [-8.72, 2.64, 28.53], [-8.72, 0.19, 28.58], [-6.26, 0.07, 42.7], [-8.19, 1.54, 42.83], [-8.19, 4.21, 42.83], [-8.19, 2.87, 40.83], [-6.26, 4.23, 40.98], [-6.26, 1.52, 40.98], [-6.26, 0.07, 39.1], [-8.2, 1.42, 39.08], [-8.2, 4.33, 39.08], [-8.2, 2.87, 37.25], [-6.26, 4.24, 37.25], [-6.26, 1.5, 37.25], [-6.26, 0.06, 35.38], [-8.19, 1.43, 35.4], [-8.2, 4.31, 35.4], [-8.19, 2.87, 33.63], [-6.26, 4.25, 33.47], [-6.26, 1.49, 33.47], [-6.26, 0.07, 31.7], [-8.19, 1.54, 31.65], [-8.19, 4.2, 31.64], [-10.13, 0.07, 42.7], [-0.45, 1.54, 42.83], [-0.45, 4.21, 42.83], [-0.45, 2.87, 40.83], [-10.13, 4.23, 40.98], [-10.13, 1.52, 40.98], [-10.13, 0.07, 39.1], [-0.46, 1.42, 39.08], [-0.46, 4.33, 39.08], [-0.46, 2.87, 37.25], [-10.13, 4.24, 37.25], [-10.13, 1.5, 37.25], [-10.13, 0.06, 35.38], [-0.46, 1.43, 35.4], [-0.46, 4.31, 35.4], [-0.47, 2.87, 33.63], [-10.13, 4.23, 33.49], [-10.13, 1.51, 33.49], [-10.13, 0.07, 31.76], [-0.46, 1.53, 31.65], [-0.46, 4.2, 31.65], [-2.39, 0.07, 42.7], [-4.32, 1.54, 42.83], [-4.32, 4.21, 42.83], [-4.32, 2.87, 40.83], [-2.39, 4.23, 40.98], [-2.39, 1.52, 40.98], [-2.39, 0.07, 39.1], [-4.33, 1.42, 39.08], [-4.33, 4.33, 39.08], [-4.33, 2.87, 37.25], [-2.39, 4.24, 37.25], [-2.39, 1.5, 37.25], [-2.4, 0.06, 35.38], [-4.33, 1.44, 35.4], [-4.33, 4.31, 35.4], [-4.33, 2.87, 33.62], [-2.39, 4.25, 33.47], [-2.4, 1.49, 33.47], [-2.4, 0.07, 31.71], [-4.33, 1.56, 31.64], [-4.33, 4.19, 31.64]], "largest_force_eV_per_A": 0.031}, "run_times": ["structure search with the learned potential PET-MAD and D3 (223 atoms): 568 s on 16 vCPUs (AMD EPYC).", "r²SCAN+rVV10 potentials and edges of a bulk crystal in our DFT code (10 atoms): 5 s on 16 vCPUs (Intel Xeon).", "HSE06 band edges of a bulk crystal in our DFT code (10 atoms): 27 s on 16 vCPUs (Intel Xeon).", "r²SCAN+rVV10 relaxation of a slab in our DFT code, 3 runs (63 to 223 atoms): 54 to 482 s each on 16 vCPUs (AMD EPYC).", "r²SCAN+rVV10 single point of a slab in our DFT code (223 atoms): 273 s on 60 vCPUs (Intel Xeon).", "r²SCAN+rVV10 single point of a slab in our DFT code, 2 runs (63 to 160 atoms): 55 to 391 s each on 16 vCPUs (AMD EPYC, Intel Xeon)."]}